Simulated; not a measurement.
{"material": "F-43m AlP(110) on R-3m KNdS₂(10-14)", "family": "junctions of semiconductors and insulators", "design": {"substrate": "KNdS2", "film": "AlP", "fit": 1}, "method": "One abrupt interface between two stoichiometric slabs in vacuum, at 0 K, with the film strained to the substrate. Indices are on the axes of each space group's standard setting. Each crystal was relaxed beforehand in r²SCAN+rVV10 in VASP. The learned potential PET-MAD ranked its faces and endings, and with D3 chose the arrangement, and but for magnetic metals and some other magnets set the film's thinning and inner displacements and each slab's far face, which DFT holds as they are. r²SCAN+rVV10 in our DFT code (PAW, 480 eV, dipole correction) relaxed up to 6 Å on each side of the interface, and the same atoms of each slab alone, for up to three pairs of endings. The values are those of the pair with the highest work of separation less the cost of its two cuts, which is the potential's less what the bare slabs gain in DFT. Band edges are those of the unstrained bulk crystals in HSE06, plus any spin–orbit shift from r²SCAN in VASP, lined up by the atoms' potentials in each slab's middle, and followed to the interface along any field there.", "check_against_measurements": {"summary": "The valence offsets were compared with published measurements on 103 pairs, whatever face was measured, and the conduction offsets on 40, many of them derived from measured gaps. They were 0.91 and 0.93 eV off (root mean square). Half of the valence offsets were within 0.38 eV, but 19 missed by over 1 eV, and the worst by 3.9 eV. Sorted afterwards, those with a face that is said to be made neutral by a partly filled plane, or with a warning of a field, did no better than predicting no change, and those with a gap of over 6 eV were about 1.2 eV off. The work and the dipole are unchecked. About a fifth of the library was added after this comparison: most of its magnets, ordered alloys and semimetals, every crystal of over 24 atoms, and those with Pr, Nd or a noble gas.", "properties": {"valence offset": {"bar": "missed, with a mean error in a change of 0.92 eV, against a bar of 0.35 and 1.76 for predicting no change", "least_change_taken_as_resolved": "0.95 eV"}, "conduction offset": {"bar": "missed, with a mean error in a change of 0.70 eV, against a bar of 0.35 and 1.42 for predicting no change", "least_change_taken_as_resolved": "0.95 eV"}}}, "known_limit": "Our DFT code often warns that a k-mesh, which is shifted off Γ, lacks the crystal's symmetry. For 107 bulk crystals with that warning, the HSE06 gaps were within 0.1 eV of VASP's. Its effect on the slabs is untested.", "warnings": ["The 4f electrons of Nd are held in the core, as for a trivalent atom, by pslibrary's PAW files with an added f projector that was set by agreement with VASP.", "In real KNdS₂, 4f levels can lie inside this gap, which may then be narrower, and neither code has them.", "Nothing tests how far the two crystals would react in time, or whether this interface could be grown. Other faces, endings or oxygen contents can give very different values."], "substrate": {"formula": "KNdS2", "space_group": "R-3m", "lattice_lengths_A": [4.172, 4.172, 21.868], "face": "(10-14)", "cells_in_the_ending": 1, "outer_planes_before_relaxing": "KNdS, S at 0.3 Å", "on_the_relaxed_bare_face": "each element's outermost atom lies at a depth of 0.0 Å for S, 0.0 Å for K and 0.3 Å for Nd", "hse06_gap_eV": 3.07, "r2scan_rvv10_gap_without_spin_orbit_coupling_eV": 2.53, "spin_orbit_coupling_included": true, "bare_ionisation_energy_eV": 5.39, "bare_electron_affinity_eV": 2.31}, "film": {"formula": "AlP", "space_group": "F-43m", "lattice_lengths_A": [5.464, 5.464, 5.464], "face": "(110)", "cells_in_the_ending": 1, "outer_planes_before_relaxing": "AlP, AlP at 1.9 Å", "on_the_relaxed_bare_face": "each element's outermost atom lies at a depth of 0.0 Å for P and 0.6 Å for Al", "note": "The lattice lengths are the unstrained crystal's, and the bare levels the strained film's.", "hse06_gap_eV": 2.27, "r2scan_rvv10_gap_without_spin_orbit_coupling_eV": 1.86, "spin_orbit_coupling_included": false, "bare_ionisation_energy_eV": 6.25, "bare_electron_affinity_eV": 3.99}, "fit": "7 cells of AlP(110) on 4 of KNdS₂(10-14), with [1-1-1] along [3-2-1-1], in 145.8 Å² and 236 atoms; the film is strained by +3.2% and −4.3% in the plane and +0.3% along its normal", "values": {"valence_offset_eV": 0.41, "conduction_offset_eV": -0.4, "work_of_separation_J_per_m2": 0.49, "shortest_distance_across_A": 2.33, "interface_dipole_eV": 1.28, "alignment": "straddling (type I), with the lower conduction edge in AlP and the higher valence edge in AlP"}, "standard_errors": {}, "definitions": {"valence_offset_eV": "The film's valence edge less the substrate's.", "conduction_offset_eV": "The film's conduction edge less the substrate's.", "work_of_separation_J_per_m2": "The energy to part the interface into two relaxed slabs, with the film still strained.", "shortest_distance_across_A": "The shortest distance between an atom of the substrate and one of the film.", "interface_dipole_eV": "How far joining raises the film's levels against the substrate's, from where a common vacuum level puts them."}, "search": ["the learned potential PET-MAD, with D3's dispersion, relaxed 32 placings, and has a work of separation of 0.47 J/m² for this one", "KNdS₂ ends, before relaxing and in one cell of its face, in KNdS, S at 0.3 Å", "AlP ends, before relaxing and in one cell of its face, in AlP, AlP at 1.9 Å", "the potential has no spin, and was given La in place of Nd"], "other_endings": [], "bonding": "shortest distance across 2.33 Å (Al–S, the film's atom first); contacts within 1.17 times their covalent radii and 0.7 Å of both atoms' shortest: Al–S 1.4 per nm² at 2.33–2.34 Å, P–Nd 1.4 per nm² at 3.04–3.07 Å, P–K 2.1 per nm² at 3.09–3.39 Å, Al–K 0.7 per nm² at 3.62 Å", "structure": {"cell_A": [[4.172, 8.737, 0.0], [-12.516, 8.737, 0.0], [0.0, 0.0, 50.4]], "symbols": "S K Nd S S K Nd S S K Nd S S K Nd S S K Nd S S K Nd S S K Nd S S K Nd S S K Nd S S K Nd S S K Nd S S K Nd S S K Nd S S K Nd S S K Nd S S K Nd S S K Nd S S K Nd S S K Nd S S K Nd S S K Nd S S K Nd S S K Nd S S K Nd S Al P Al P Al P Al P Al P Al P Al P Al P Al P Al P Al P Al P Al P Al P Al P Al P Al P Al P Al P Al P Al P Al P Al P Al P Al P Al P Al P Al P Al P Al P Al P Al P Al P Al P Al P Al P Al P Al P Al P Al P Al P Al P Al P Al P Al P Al P Al P Al P Al P Al P Al P Al P Al P Al P Al P Al P Al P Al P Al P Al P Al P Al P Al P Al P Al P Al P Al P Al P Al P Al P", "substrate_atoms": 96, "positions_from_the_learned_potential_A": [[-8.34, 9.79, 7.11], [-10.43, 7.38, 7.17], [-6.26, 11.63, 7.37], [-8.34, 13.66, 7.41], [-6.26, 11.8, 10.18], [-8.34, 9.41, 10.29], [-8.35, 13.82, 10.28], [-6.26, 15.78, 10.44], [-8.34, 13.92, 13.21], [-6.26, 11.5, 13.37], [-6.26, 15.87, 13.37], [-8.34, 9.08, 13.53], [-6.26, 15.91, 16.23], [-8.34, 13.49, 16.39], [-8.34, 9.12, 16.39], [-6.26, 11.07, 16.54], [-8.33, 9.22, 19.3], [-6.23, 15.59, 19.55], [-6.25, 11.2, 19.5], [-8.35, 13.23, 19.82], [-6.11, 11.36, 22.34], [-8.2, 8.9, 22.64], [-8.29, 13.1, 22.75], [-6.06, 15.26, 23.16], [-4.17, 9.79, 7.11], [-6.25, 7.38, 7.17], [-2.09, 11.63, 7.37], [-4.17, 13.66, 7.41], [-2.09, 11.8, 10.18], [-4.17, 9.41, 10.29], [-4.17, 13.82, 10.28], [-6.26, 7.04, 10.44], [-4.17, 13.92, 13.21], [-2.09, 11.5, 13.37], [-6.26, 7.13, 13.37], [-4.17, 9.08, 13.53], [-6.26, 7.17, 16.23], [-4.17, 13.49, 16.39], [-4.17, 9.12, 16.39], [-2.09, 11.07, 16.54], [-4.19, 9.21, 19.28], [-6.23, 6.81, 19.28], [-2.09, 11.16, 19.44], [-4.19, 13.2, 19.6], [-2.12, 11.31, 22.23], [-4.11, 8.87, 22.62], [-4.0, 13.37, 22.46], [-6.21, 6.55, 22.22], [0.0, 1.05, 7.11], [2.09, 7.38, 7.17], [-10.43, 11.63, 7.37], [0.0, 4.92, 7.41], [-10.43, 11.8, 10.18], [-0.0, 0.68, 10.29], [-0.0, 5.09, 10.28], [2.08, 7.04, 10.44], [0.0, 5.18, 13.21], [-10.43, 11.5, 13.37], [2.09, 7.13, 13.37], [0.0, 0.34, 13.53], [2.09, 7.17, 16.23], [0.0, 4.75, 16.39], [0.0, 0.38, 16.39], [-10.43, 11.07, 16.54], [0.01, 0.42, 19.33], [2.06, 6.79, 19.43], [-10.41, 11.17, 19.54], [0.02, 4.38, 19.7], [-10.38, 11.19, 22.4], [-0.1, 0.11, 22.62], [-0.16, 4.36, 22.65], [2.06, 6.05, 23.63], [0.0, 9.79, 7.11], [-2.08, 7.38, 7.17], [-2.09, 2.89, 7.37], [-4.17, 4.92, 7.41], [-2.09, 3.07, 10.18], [-0.0, 9.41, 10.29], [-4.17, 5.09, 10.28], [-2.09, 7.04, 10.44], [-4.17, 5.18, 13.21], [-2.09, 2.76, 13.37], [-2.09, 7.13, 13.37], [0.0, 9.08, 13.53], [-2.09, 7.17, 16.23], [-4.17, 4.75, 16.39], [-0.0, 9.12, 16.39], [-2.09, 2.33, 16.54], [-0.0, 9.16, 19.3], [-2.09, 6.78, 19.42], [-2.09, 2.41, 19.48], [-4.17, 4.39, 19.51], [-2.23, 2.45, 22.32], [-0.17, 8.81, 22.72], [-4.23, 4.6, 22.38], [-2.12, 6.33, 22.44], [-1.67, 2.84, 42.67], [1.69, 9.51, 43.29], [0.52, 9.18, 41.26], [0.04, 3.3, 41.16], [-1.29, 2.92, 39.22], [1.8, 9.53, 39.26], [0.52, 9.17, 37.31], [0.04, 3.29, 37.31], [-1.27, 2.93, 35.37], [1.82, 9.54, 35.38], [0.52, 9.17, 33.44], [0.04, 3.29, 33.44], [-1.27, 2.93, 31.5], [1.82, 9.54, 31.5], [0.52, 9.19, 29.6], [0.05, 3.31, 29.55], [-1.22, 3.01, 27.56], [1.9, 9.6, 27.72], [0.16, 9.1, 26.32], [0.02, 3.46, 25.59], [-7.63, 5.33, 42.67], [-4.27, 12.0, 43.29], [-5.44, 11.68, 41.26], [-5.92, 5.79, 41.16], [-7.25, 5.42, 39.22], [-4.16, 12.02, 39.26], [-5.44, 11.67, 37.31], [-5.92, 5.79, 37.31], [-7.23, 5.43, 35.37], [-4.14, 12.03, 35.38], [-5.44, 11.67, 33.44], [-5.92, 5.79, 33.44], [-7.23, 5.43, 31.5], [-4.14, 12.03, 31.5], [-5.47, 11.63, 29.6], [-5.97, 5.78, 29.53], [-7.28, 5.41, 27.55], [-4.16, 11.99, 27.64], [-5.87, 11.5, 26.15], [-6.03, 5.65, 25.5], [-2.27, 6.58, 42.67], [-3.08, 4.51, 43.29], [-4.25, 4.19, 41.26], [-0.56, 7.04, 41.16], [-1.88, 6.67, 39.22], [-2.97, 4.53, 39.26], [-4.25, 4.18, 37.31], [-0.56, 7.04, 37.31], [-1.87, 6.67, 35.37], [-2.94, 4.54, 35.38], [-4.25, 4.18, 33.44], [-0.56, 7.04, 33.44], [-1.87, 6.67, 31.5], [-2.94, 4.54, 31.5], [-4.28, 4.17, 29.62], [-0.56, 7.05, 29.58], [-1.83, 6.7, 27.61], [-2.91, 4.57, 27.72], [-4.64, 4.03, 26.3], [-0.68, 7.1, 25.64], [-8.23, 9.08, 42.67], [-9.04, 7.01, 43.29], [-6.04, 15.42, 41.26], [-6.52, 9.54, 41.16], [-7.84, 9.16, 39.22], [-8.93, 7.03, 39.26], [-6.04, 15.41, 37.31], [-6.52, 9.54, 37.31], [-7.83, 9.17, 35.37], [-8.9, 7.04, 35.38], [-6.04, 15.41, 33.44], [-6.52, 9.54, 33.44], [-7.83, 9.17, 31.5], [-8.9, 7.04, 31.5], [-6.01, 15.4, 29.51], [-6.57, 9.5, 29.53], [-7.88, 9.09, 27.55], [-8.99, 6.98, 27.43], [-6.35, 15.37, 25.5], [-6.63, 9.42, 25.52], [-2.86, 10.33, 42.67], [-3.68, 8.26, 43.29], [-4.85, 7.93, 41.26], [-1.15, 10.79, 41.16], [-2.48, 10.41, 39.22], [-3.56, 8.28, 39.26], [-4.85, 7.92, 37.31], [-1.16, 10.78, 37.31], [-2.46, 10.42, 35.37], [-3.54, 8.29, 35.38], [-4.85, 7.92, 33.44], [-1.16, 10.78, 33.44], [-2.46, 10.42, 31.5], [-3.54, 8.29, 31.5], [-4.88, 7.91, 29.61], [-1.19, 10.78, 29.55], [-2.48, 10.39, 27.57], [-3.56, 8.25, 27.68], [-5.26, 7.73, 26.2], [-1.24, 10.74, 25.58], [-8.82, 12.82, 42.67], [-9.64, 10.76, 43.29], [-10.81, 10.43, 41.26], [-7.11, 13.28, 41.16], [-8.44, 12.91, 39.22], [-9.52, 10.77, 39.26], [-10.81, 10.42, 37.31], [-7.12, 13.28, 37.31], [-8.43, 12.92, 35.37], [-9.5, 10.78, 35.38], [-10.81, 10.42, 33.44], [-7.12, 13.28, 33.44], [-8.43, 12.92, 31.5], [-9.5, 10.78, 31.5], [-10.81, 10.41, 29.59], [-7.11, 13.28, 29.57], [-8.46, 12.93, 27.66], [-9.48, 10.78, 27.65], [-11.16, 10.41, 26.08], [-7.3, 13.19, 25.64], [3.1, 7.83, 42.67], [2.28, 5.76, 43.29], [1.11, 5.44, 41.26], [-7.71, 17.03, 41.16], [3.48, 7.91, 39.22], [2.4, 5.78, 39.26], [1.11, 5.43, 37.31], [-7.71, 17.02, 37.31], [3.5, 7.92, 35.37], [2.42, 5.79, 35.38], [1.11, 5.43, 33.44], [-7.71, 17.02, 33.44], [3.5, 7.92, 31.5], [2.42, 5.79, 31.5], [1.12, 5.44, 29.57], [-11.85, 8.28, 29.59], [3.55, 7.95, 27.64], [2.44, 5.85, 27.65], [1.11, 5.62, 25.72], [-7.89, 17.09, 25.63]], "relaxed_positions_A": [[-8.34, 9.79, 7.11], [-10.43, 7.38, 7.17], [-6.26, 11.63, 7.37], [-8.34, 13.66, 7.41], [-6.26, 11.8, 10.18], [-8.34, 9.41, 10.29], [-8.35, 13.82, 10.28], [-6.26, 15.78, 10.44], [-8.34, 13.92, 13.21], [-6.26, 11.5, 13.37], [-6.26, 15.87, 13.37], [-8.34, 9.08, 13.53], [-6.26, 15.91, 16.23], [-8.34, 13.49, 16.39], [-8.34, 9.12, 16.39], [-6.26, 11.07, 16.54], [-8.32, 9.22, 19.26], [-6.23, 15.56, 19.5], [-6.24, 11.16, 19.46], [-8.34, 13.15, 19.8], [-6.09, 11.31, 22.29], [-8.17, 8.82, 22.6], [-8.3, 13.0, 22.67], [-6.04, 15.15, 23.09], [-4.17, 9.79, 7.11], [-6.25, 7.38, 7.17], [-2.09, 11.63, 7.37], [-4.17, 13.66, 7.41], [-2.09, 11.8, 10.18], [-4.17, 9.41, 10.29], [-4.17, 13.82, 10.28], [-6.26, 7.04, 10.44], [-4.17, 13.92, 13.21], [-2.09, 11.5, 13.37], [-6.26, 7.13, 13.37], [-4.17, 9.08, 13.53], [-6.26, 7.17, 16.23], [-4.17, 13.49, 16.39], [-4.17, 9.12, 16.39], [-2.09, 11.07, 16.54], [-4.18, 9.21, 19.25], [-6.22, 6.8, 19.25], [-2.08, 11.11, 19.38], [-4.18, 13.14, 19.53], [-2.1, 11.29, 22.16], [-4.09, 8.82, 22.57], [-3.99, 13.29, 22.28], [-6.17, 6.44, 22.18], [0.0, 1.05, 7.11], [2.09, 7.38, 7.17], [-10.43, 11.63, 7.37], [0.0, 4.92, 7.41], [-10.43, 11.8, 10.18], [-0.0, 0.68, 10.29], [-0.0, 5.09, 10.28], [2.08, 7.04, 10.44], [0.0, 5.18, 13.21], [-10.43, 11.5, 13.37], [2.09, 7.13, 13.37], [0.0, 0.34, 13.53], [2.09, 7.17, 16.23], [0.0, 4.75, 16.39], [0.0, 0.38, 16.39], [-10.43, 11.07, 16.54], [0.02, 0.42, 19.28], [2.05, 6.76, 19.44], [-10.4, 11.13, 19.49], [0.03, 4.3, 19.67], [-10.36, 11.12, 22.34], [-0.09, 0.02, 22.54], [-0.16, 4.24, 22.53], [2.03, 5.97, 23.49], [0.0, 9.79, 7.11], [-2.08, 7.38, 7.17], [-2.09, 2.89, 7.37], [-4.17, 4.92, 7.41], [-2.09, 3.07, 10.18], [-0.0, 9.41, 10.29], [-4.17, 5.09, 10.28], [-2.09, 7.04, 10.44], [-4.17, 5.18, 13.21], [-2.09, 2.76, 13.37], [-2.09, 7.13, 13.37], [0.0, 9.08, 13.53], [-2.09, 7.17, 16.23], [-4.17, 4.75, 16.39], [0.0, 9.12, 16.39], [-2.09, 2.33, 16.54], [-0.0, 9.16, 19.26], [-2.08, 6.75, 19.39], [-2.08, 2.36, 19.42], [-4.15, 4.32, 19.45], [-2.23, 2.38, 22.24], [-0.18, 8.76, 22.66], [-4.2, 4.52, 22.2], [-2.07, 6.21, 22.41], [-1.69, 2.82, 42.62], [1.66, 9.49, 43.24], [0.49, 9.16, 41.21], [0.01, 3.28, 41.11], [-1.31, 2.9, 39.17], [1.78, 9.51, 39.21], [0.49, 9.15, 37.26], [0.01, 3.28, 37.26], [-1.3, 2.91, 35.32], [1.8, 9.52, 35.33], [0.49, 9.15, 33.39], [0.01, 3.28, 33.39], [-1.3, 2.91, 31.45], [1.8, 9.52, 31.45], [0.5, 9.17, 29.54], [0.02, 3.3, 29.5], [-1.23, 3.01, 27.49], [1.9, 9.59, 27.66], [0.16, 9.09, 26.25], [0.0, 3.44, 25.5], [-7.65, 5.32, 42.62], [-4.3, 11.99, 43.24], [-5.47, 11.66, 41.21], [-5.95, 5.78, 41.11], [-7.27, 5.4, 39.17], [-4.18, 12.01, 39.21], [-5.47, 11.65, 37.26], [-5.95, 5.77, 37.26], [-7.26, 5.41, 35.32], [-4.16, 12.01, 35.33], [-5.47, 11.65, 33.39], [-5.95, 5.77, 33.39], [-7.26, 5.41, 31.45], [-4.16, 12.01, 31.45], [-5.5, 11.62, 29.54], [-6.0, 5.76, 29.48], [-7.32, 5.39, 27.5], [-4.2, 11.98, 27.57], [-5.88, 11.49, 26.03], [-6.1, 5.63, 25.46], [-2.29, 6.56, 42.62], [-3.11, 4.5, 43.24], [-4.28, 4.17, 41.21], [-0.58, 7.03, 41.11], [-1.91, 6.65, 39.17], [-2.99, 4.52, 39.21], [-4.28, 4.16, 37.26], [-0.58, 7.02, 37.26], [-1.89, 6.66, 35.32], [-2.97, 4.53, 35.33], [-4.28, 4.16, 33.39], [-0.58, 7.02, 33.39], [-1.89, 6.66, 31.45], [-2.97, 4.53, 31.45], [-4.3, 4.16, 29.55], [-0.58, 7.04, 29.52], [-1.83, 6.69, 27.54], [-2.93, 4.57, 27.64], [-4.67, 4.03, 26.22], [-0.67, 7.09, 25.57], [-8.25, 9.06, 42.62], [-9.07, 6.99, 43.24], [-6.07, 15.41, 41.21], [-6.54, 9.52, 41.11], [-7.87, 9.15, 39.17], [-8.95, 7.01, 39.21], [-6.07, 15.4, 37.26], [-6.54, 9.52, 37.26], [-7.85, 9.15, 35.32], [-8.93, 7.02, 35.33], [-6.07, 15.4, 33.39], [-6.54, 9.52, 33.39], [-7.85, 9.15, 31.45], [-8.93, 7.02, 31.45], [-6.04, 15.39, 29.45], [-6.6, 9.49, 29.47], [-7.9, 9.07, 27.48], [-9.03, 6.96, 27.37], [-6.36, 15.32, 25.41], [-6.66, 9.39, 25.46], [-2.89, 10.31, 42.62], [-3.7, 8.24, 43.24], [-4.87, 7.92, 41.21], [-1.18, 10.77, 41.11], [-2.51, 10.39, 39.17], [-3.59, 8.26, 39.21], [-4.87, 7.91, 37.26], [-1.18, 10.77, 37.26], [-2.49, 10.4, 35.32], [-3.56, 8.27, 35.33], [-4.87, 7.91, 33.39], [-1.18, 10.77, 33.39], [-2.49, 10.4, 31.45], [-3.56, 8.27, 31.45], [-4.91, 7.89, 29.55], [-1.21, 10.76, 29.49], [-2.51, 10.38, 27.52], [-3.58, 8.24, 27.61], [-5.28, 7.7, 26.13], [-1.27, 10.72, 25.54], [-8.85, 12.81, 42.62], [-9.66, 10.74, 43.24], [-10.83, 10.41, 41.21], [-7.14, 13.27, 41.11], [-8.47, 12.89, 39.17], [-9.55, 10.76, 39.21], [-10.83, 10.4, 37.26], [-7.14, 13.26, 37.26], [-8.45, 12.9, 35.32], [-9.52, 10.77, 35.33], [-10.83, 10.4, 33.39], [-7.14, 13.26, 33.39], [-8.45, 12.9, 31.45], [-9.52, 10.77, 31.45], [-10.83, 10.4, 29.53], [-7.14, 13.26, 29.51], [-8.48, 12.92, 27.57], [-9.51, 10.76, 27.58], [-11.15, 10.4, 25.96], [-7.34, 13.16, 25.54], [3.07, 7.81, 42.62], [2.26, 5.75, 43.24], [1.09, 5.42, 41.21], [-7.73, 17.01, 41.11], [3.46, 7.9, 39.17], [2.37, 5.76, 39.21], [1.09, 5.41, 37.26], [-7.74, 17.01, 37.26], [3.47, 7.91, 35.32], [2.4, 5.77, 35.33], [1.09, 5.41, 33.39], [-7.74, 17.01, 33.39], [3.47, 7.91, 31.45], [2.4, 5.77, 31.45], [1.11, 5.43, 29.49], [-11.88, 8.27, 29.54], [3.54, 7.93, 27.56], [2.42, 5.84, 27.56], [1.11, 5.59, 25.6], [-7.88, 17.08, 25.55]], "largest_force_eV_per_A": 0.065}, "run_times": ["structure search with the learned potential PET-MAD and D3 (236 atoms): 677 s on 16 vCPUs (AMD EPYC).", "r²SCAN+rVV10 potentials and edges of a bulk crystal in our DFT code, 2 runs (2 to 4 atoms): 8 to 12 s each on 16 vCPUs (AMD EPYC, Intel Xeon).", "HSE06 band edges of a bulk crystal in our DFT code (4 atoms): 13 s on 16 vCPUs (AMD EPYC).", "HSE06 band edges of a bulk crystal in our DFT code (2 atoms): 4 s on 16 vCPUs (AMD EPYC).", "r²SCAN+rVV10 relaxation of a slab in our DFT code, 3 runs (96 to 236 atoms): 118 to 586 s each on 16 vCPUs (AMD EPYC).", "r²SCAN+rVV10 single point of a slab in our DFT code, 3 runs (96 to 236 atoms): 43 to 199 s each on 16 vCPUs (AMD EPYC)."]}